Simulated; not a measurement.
{"formula": "MnGa3", "space_group": "Pnma", "property": "magnetocrystalline anisotropy and orbital moments", "method": {"name": "r²SCAN with spin–orbit coupling, in the projected form, by second variation, summed by tetrahedra, without the spins' canting", "program": "dft", "known_error": "On 20 ferromagnetic metals in our tests, given their measured structures and orders, it had the measured easy direction for 16 and the anisotropy constant within a factor of two for 10, but another order can reverse its sign. r²SCAN has no unique form for spins that can tilt. On 60 random magnets with small cells, in the DFT code but with smearing, older PAW data and coarser k-meshes, the spin–orbit part in its multicollinear form, which we trust less, differed from the projected form's by a median of 21%, and had the other sign for 6."}, "notes": ["In the calculated order, spins are opposed in all of the Mn–Mn pairs at 3.33 Å and in none at 4.67 Å. The real crystal's pattern can be another.", "The anisotropy is for 0 K, and includes the dipolar energy. We haven't tested the orbital moments against measurements.", "The remaining notes are on the crystal's structure and ground state.", "r²SCAN can give a metal moments that are too large, or that the real one lacks, and can choose the wrong order."], "caution": "The crystal's structure or ground state is in some doubt; see the notes after the results.", "structure": {"cell": {"a": 6.174, "b": 8.116, "c": 5.061}, "sites": [["Mn", "4c", 0.1548, 0.25, 0.1266], ["Ga", "4c", 0.5236, 0.25, 0.8752], ["Ga", "8d", 0.1852, 0.5292, 0.8964]], "relaxed_in": "r²SCAN", "starting_structure": "a guess, made by putting other elements into a known structure and scaling its cell"}, "values": {"anisotropy_constant_MJ_per_m3": 0.11, "anisotropy_energy_meV_per_magnetic_atom": 0.043, "easy_axis": "b", "hard_axis": "a", "direction_is_clear_of_the_k_point_error": true, "orbital_moments_μB": {"spins along b": {"Mn": 0.011}, "spins along c": {"Mn": 0.01}}}, "ground_state": {"method": "r²SCAN", "program": "dft", "energy_above_hull_meV_per_atom": 77, "magnetic_order": "antiferromagnetic"}, "notes_on_the_results": {"notes": ["Spin–orbit coupling is added to the collinear state by second variation. In r²SCAN the spin moments within atomic spheres are Mn ±2.91 μB.", "The easiest direction is b. Spins along c cost 0.043 meV per magnetic atom more, and along a, the hardest, 0.085. The barrier between the first two is K = 0.109 MJ/m³, to within about 0.005 from the k-points and how they are summed.", "In meV per magnetic atom, the energy along c less that along b is made of +0.0383 from spin–orbit coupling in second variation with smearing, −0.0024 from removing the smearing and +0.0072 from the dipolar fields between the atoms (without a sample's shape). Half the change in each element's spin–orbit energy is Mn +0.0144, Ga +0.0237. That splits what two elements cause together equally between them, and would add up to the first part if second order were exact.", "Orbital moments are means over a site's atoms, projected on orthogonalised (Löwdin) atomic orbitals, in second variation, and positive where parallel to the atom's spin.", "The dipolar part is summed over the spin density of the run without spin–orbit coupling. It leaves out each atom's field on itself, taking an atom to be all the points that lie nearest to it. With touching spheres as the atoms, it would be +0.0076 meV per magnetic atom, in place of +0.0072.", "In its projected form, r²SCAN sees the spin density only along the direction that is being tested, so a tilt of the spins away from that direction has no exchange field. Symmetry lets the spins cant when they lie along some of these directions. The projected form leaves out the energy of that canting, which can exceed the whole anisotropy, and reverse its sign.", "The finest k-mesh has 1,536 points. The directions' energies are summed on it by tetrahedra, which have no smearing but converge more slowly with the k-mesh. The density, the spin and orbital moments and the elements' shares have a Gaussian smearing of 0.1 eV. The PAW data and the cutoff, of 528 eV, are the defaults of the DFT code.", "The remaining notes are on the crystal's structure and ground state.", "Another structure of this formula, one built by analogy with a form of FeGa₃, in space group P4_2/mnm, lies 11 meV per atom below the crystal."]}, "run_times": {"this_property": ["r²SCAN single point (16 atoms, 192 k-points, spin-polarised): 56 s on 8 vCPUs (Intel Xeon).", "NumPy and SciPy, dipolar sum over the spin density: 9 s on 8 vCPUs (Intel Xeon).", "r²SCAN single point with force-theorem magnetic anisotropy, continued from the converged state (16 atoms, 192 k-points, 1,536-point k-mesh for the non-self-consistent bands, spin-polarised): 10 min on 8 vCPUs (Intel Xeon).", "Together these used 91 vCPU-minutes."]}}